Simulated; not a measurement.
{"formula": "Cs2(AsF6)F2", "space_group": "C2/m", "property": "magnetocrystalline anisotropy and orbital moments", "method": {"name": "r²SCAN with spin–orbit coupling, by second variation with a local stand-in for r²SCAN's exchange–correlation kernel in the spins' response", "program": "dft", "known_error": "Our tests hardly cover such a crystal, and so don't give its error."}, "notes": ["These values belong to the calculated collinear order, which may well not be the real one, and another order would have others.", "Orbital moments are means over a site's atoms, within atomic spheres, in second variation, and positive where parallel to the atom's spin.", "The finest k-mesh has 288 points, with 139 empty bands and a smearing of 0.05 eV.", "The anisotropy is for 0 K, and includes the dipolar energy. We haven't tested the orbital moments against measurements.", "An element's sites are numbered as they come in the structure.", "The remaining notes are on the crystal's structure and ground state.", "Where the moments lie on non-metals, the gap in r²SCAN can be far narrower than a hybrid functional's.", "r²SCAN can choose the wrong magnetic order, or give one to a crystal that really has none."], "caution": "Some of these results are doubtful; see the notes after them.", "values": {"anisotropy_constant_MJ_per_m3": 0.0037, "anisotropy_energy_meV_per_magnetic_atom": 0.0028, "easy_axis": "[0.35 0 1]", "hard_axis": "[−0.78 0 1]", "direction_is_clear_of_the_known_error": false, "orbital_moments_μB": {"spins along [0.35 0 1]": {"F2": 0.0}, "spins along b": {"F2": 0.004}}}, "structure": {"cell": {"a": 11.879, "b": 8.474, "c": 5.292, "beta": 112.93}, "sites": [["Cs", "4i", 0.3221, 0, 0.7124], ["As", "2a", 0, 0, 0], ["F", "4i", 0.0833, 0, 0.7952], ["F", "4i", 0.4357, 0, 0.3129], ["F", "8j", 0.0967, 0.1453, 0.2065]], "relaxed_in": "r²SCAN", "starting_structure": "a guess, made by putting other elements into a known structure and scaling its cell"}, "ground_state": {"method": "r²SCAN", "program": "dft", "energy_above_hull_meV_per_atom": 47, "magnetic_order": "ferromagnetic", "kind_of_order_is_decided_in_this_method": false}, "notes_on_the_results": {"notes": ["These values may be far off, even in sign, since it is an insulator in which F's moment isn't that of a d shell.", "Spin–orbit coupling is added to the collinear state by second variation. In r²SCAN the spin moments within atomic spheres are F2 0.48 μB. Without spin–orbit coupling, and on a rough k-mesh, the gap is about 2.4 eV.", "The easiest direction comes out as [0.35 0 1]. Spins along b cost 0.0028 meV per magnetic atom more, and along [−0.78 0 1], the hardest, 0.0077. The barrier between the first two is K = 0.0037 MJ/m³. K is less than semilocal functionals usually miss by in an insulator, so which direction is easier isn't settled.", "In meV per magnetic atom, the energy along b less that along [0.35 0 1] is made of −0.0003 from spin–orbit coupling in second variation and +0.0032 from the dipolar fields of every atom's moment, an anion's too (without a sample's shape). Half the change in each element's spin–orbit energy is Cs −0.0054, As +0.0000, F +0.0052. That splits what two elements cause together equally between them, and would add up to the first part if second order were exact.", "The elements' parts nearly cancel, so second variation may be far off a self-consistent result.", "The remaining notes are on the crystal's structure and ground state.", "The magnetic order is undecided, since the lowest states are too close to rank with confidence."]}, "run_times": {"this_property": ["r²SCAN single point with force-theorem magnetic anisotropy (11 atoms, 36 k-points, spin-polarised): 78 s on 4 vCPUs (Intel Xeon).", "r²SCAN single point with force-theorem magnetic anisotropy (11 atoms, 36 k-points, 288-point k-mesh for the non-self-consistent bands, spin-polarised): 70 s on 16 vCPUs (Intel Xeon).", "pymatgen, Ewald sums of magnetic dipoles: 1 s on 4 vCPUs (Intel Xeon).", "Together these used 24 vCPU-minutes."]}}